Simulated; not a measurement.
{"series": "Selective deposition: Ru(tmm)(CO)₃ [tricarbonyl(trimethylenemethane)ruthenium] on a layer of SiMe₂Cl₂ [dichlorodimethylsilane] on each surface", "what_changes": "the surface", "about": "These values are gathered from the members' own records, and the series may have further members that aren't given here. A pair of members is compared in the methods that have both. The methods disagree on it if two put it in opposite orders, each by more than any stated margin, and it's otherwise too close to tell if one is within that margin. Signs are counted likewise. A percentage is null where the mean size is within the margin. Agreement between methods doesn't show that they're right.", "quantities": [{"quantity": "the whole precursor's adsorption energy on the full layer, in eV", "methods_and_checks": ["Plane-wave PAW DFT on slabs in the DFT code. Learned potentials proposed the structures, r²SCAN+rVV10 converged them, and any other method is a single point on those. Energies have no zero-point terms. Each member has the fastest of its searched reactions, by transition-state theory at 250 °C and 10 Pa, so the sort can change along the series. A product can fall back until its by-product leaves, or until a further step uses it up, which is assumed to take a second. An H atom that splits off an arriving molecule on a metal is assumed not to return. The layer is one packing in a small periodic cell, on an ideal slab, and a missing molecule repeats in every cell. A real layer has a range of gaps, and boundaries and dirt, and can spread aside to make room. A co-reactant can also change it, as by hydrolysing a silane's remaining ligands. So these numbers don't say whether a real film grows. No barrier in a layer has been checked against a measurement. Forty cases on layers were searched again, from another seed and with twice the effort. In r²SCAN+rVV10, 76 bound states moved by 0.06 eV on average (5% of the binding), and three were lower by 0.2 to 0.9 eV. 126 reactions' tops moved by 0.15 eV (13% of their mean distance from the gas's level): 12 were lower by 0.2 to 1.3 eV, and 14 higher by 0.2 to 1.0. So the fastest rate at 250 °C moved over a hundredfold on 17 of 75 faces. Both searches share their potentials and their rules for sites, and can miss the same path. These are calculated steps on ideal slabs, and no forecast of whether or where a film grows, even where the methods agree. A rule that we built on such steps called 22 of 50 published cases of selective deposition rightly (44%), where always saying “no selectivity” gets 25."], "members": [{"member": "amorphous Si₃N₄ with 4.3 NH₂ and 4.3 NH per nm²", "r²SCAN+rVV10": -0.55, "rev-vdW-DF2": -0.49, "optB88-vdW": -0.73, "HSE06-D3(BJ)": -0.58, "ωB97M-V": -0.61}, {"member": "bare Ru(0001)", "note": "No sound bound state of the whole precursor was found."}]}, {"quantity": "the energy of the fastest reaction's top on the full layer, from the reactants, in eV", "methods_and_checks": ["Plane-wave PAW DFT on slabs in the DFT code. Learned potentials proposed the structures, r²SCAN+rVV10 converged them, and any other method is a single point on those. Energies have no zero-point terms. Each member has the fastest of its searched reactions, by transition-state theory at 250 °C and 10 Pa, so the sort can change along the series. A product can fall back until its by-product leaves, or until a further step uses it up, which is assumed to take a second. An H atom that splits off an arriving molecule on a metal is assumed not to return. The layer is one packing in a small periodic cell, on an ideal slab, and a missing molecule repeats in every cell. A real layer has a range of gaps, and boundaries and dirt, and can spread aside to make room. A co-reactant can also change it, as by hydrolysing a silane's remaining ligands. So these numbers don't say whether a real film grows. No barrier in a layer has been checked against a measurement. Forty cases on layers were searched again, from another seed and with twice the effort. In r²SCAN+rVV10, 76 bound states moved by 0.06 eV on average (5% of the binding), and three were lower by 0.2 to 0.9 eV. 126 reactions' tops moved by 0.15 eV (13% of their mean distance from the gas's level): 12 were lower by 0.2 to 1.3 eV, and 14 higher by 0.2 to 1.0. So the fastest rate at 250 °C moved over a hundredfold on 17 of 75 faces. Both searches share their potentials and their rules for sites, and can miss the same path. These are calculated steps on ideal slabs, and no forecast of whether or where a film grows, even where the methods agree. A rule that we built on such steps called 22 of 50 published cases of selective deposition rightly (44%), where always saying “no selectivity” gets 25."], "members": [{"member": "amorphous Si₃N₄ with 4.3 NH₂ and 4.3 NH per nm²", "note": "N–H* + Ru(tmm)(CO)₃ → N–Ru(CO)₃(tmm·H)*. Its top is a constrained structure, and no saddle.", "r²SCAN+rVV10": 2.08, "rev-vdW-DF2": 2.24, "optB88-vdW": 1.93, "HSE06-D3(BJ)": 2.15, "ωB97M-V": 1.94}]}, {"quantity": "the whole precursor's adsorption energy on the layer with one molecule missing, in eV", "methods_and_checks": ["Plane-wave PAW DFT on slabs in the DFT code. Learned potentials proposed the structures, r²SCAN+rVV10 converged them, and any other method is a single point on those. Energies have no zero-point terms. Each member has the fastest of its searched reactions, by transition-state theory at 250 °C and 10 Pa, so the sort can change along the series. A product can fall back until its by-product leaves, or until a further step uses it up, which is assumed to take a second. An H atom that splits off an arriving molecule on a metal is assumed not to return. The layer is one packing in a small periodic cell, on an ideal slab, and a missing molecule repeats in every cell. A real layer has a range of gaps, and boundaries and dirt, and can spread aside to make room. A co-reactant can also change it, as by hydrolysing a silane's remaining ligands. So these numbers don't say whether a real film grows. No barrier in a layer has been checked against a measurement. Forty cases on layers were searched again, from another seed and with twice the effort. In r²SCAN+rVV10, 76 bound states moved by 0.06 eV on average (5% of the binding), and three were lower by 0.2 to 0.9 eV. 126 reactions' tops moved by 0.15 eV (13% of their mean distance from the gas's level): 12 were lower by 0.2 to 1.3 eV, and 14 higher by 0.2 to 1.0. So the fastest rate at 250 °C moved over a hundredfold on 17 of 75 faces. Both searches share their potentials and their rules for sites, and can miss the same path. These are calculated steps on ideal slabs, and no forecast of whether or where a film grows, even where the methods agree. A rule that we built on such steps called 22 of 50 published cases of selective deposition rightly (44%), where always saying “no selectivity” gets 25."], "members": [{"member": "amorphous Si₃N₄ with 4.3 NH₂ and 4.3 NH per nm²", "r²SCAN+rVV10": -0.59, "rev-vdW-DF2": -0.52, "optB88-vdW": -0.8, "HSE06-D3(BJ)": -0.62, "ωB97M-V": -0.65}, {"member": "bare Ru(0001)", "note": "No sound bound state of the whole precursor was found, but a pose reacted as DFT relaxed it."}]}, {"quantity": "the energy of the fastest reaction's top on the layer with one molecule missing, from the reactants, in eV", "methods_and_checks": ["Plane-wave PAW DFT on slabs in the DFT code. Learned potentials proposed the structures, r²SCAN+rVV10 converged them, and any other method is a single point on those. Energies have no zero-point terms. Each member has the fastest of its searched reactions, by transition-state theory at 250 °C and 10 Pa, so the sort can change along the series. A product can fall back until its by-product leaves, or until a further step uses it up, which is assumed to take a second. An H atom that splits off an arriving molecule on a metal is assumed not to return. The layer is one packing in a small periodic cell, on an ideal slab, and a missing molecule repeats in every cell. A real layer has a range of gaps, and boundaries and dirt, and can spread aside to make room. A co-reactant can also change it, as by hydrolysing a silane's remaining ligands. So these numbers don't say whether a real film grows. No barrier in a layer has been checked against a measurement. Forty cases on layers were searched again, from another seed and with twice the effort. In r²SCAN+rVV10, 76 bound states moved by 0.06 eV on average (5% of the binding), and three were lower by 0.2 to 0.9 eV. 126 reactions' tops moved by 0.15 eV (13% of their mean distance from the gas's level): 12 were lower by 0.2 to 1.3 eV, and 14 higher by 0.2 to 1.0. So the fastest rate at 250 °C moved over a hundredfold on 17 of 75 faces. Both searches share their potentials and their rules for sites, and can miss the same path. These are calculated steps on ideal slabs, and no forecast of whether or where a film grows, even where the methods agree. A rule that we built on such steps called 22 of 50 published cases of selective deposition rightly (44%), where always saying “no selectivity” gets 25."], "members": [{"member": "amorphous Si₃N₄ with 4.3 NH₂ and 4.3 NH per nm²", "note": "Ru(tmm)(CO)₃ → Ru(tmm)(CO)₂* + CO.", "r²SCAN+rVV10": 1.27, "rev-vdW-DF2": 1.35, "optB88-vdW": 1.01, "HSE06-D3(BJ)": 1.24, "ωB97M-V": 1.08}, {"member": "bare Ru(0001)", "note": "Ru(tmm)(CO)₃ → Ru(tmm)(CO)₂* + CO*. Somewhere on its path inhibitors have moved across the face, with no barrier calculated for that.", "r²SCAN+rVV10": -3.99, "rev-vdW-DF2": -3.43, "optB88-vdW": -3.48}]}]}